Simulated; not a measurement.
{"formula": "BaYGe4N7", "space_group": "P6_3mc", "property": "band gap", "method": {"name": "HSE06, without phonons or spin–orbit coupling, but for the values that name the coupling", "program": "dft", "known_error": "In our tests on 150 semiconductors to which it gave 1 to 4 eV, HSE06 missed the measured gap by 0.3 eV on average, and was up to about 1 eV too narrow in ionic ones."}, "structure": {"cell": {"a": 6.288, "c": 10.272}, "sites": [["Ba", "2b", "1/3", "2/3", 0], ["Y", "2b", "1/3", "2/3", 0.3724], ["Ge", "2a", 0, 0, 0.448], ["Ge", "6c", 0.1734, 0.8266, 0.6828], ["N", "2a", 0, 0, 0.2563], ["N", "6c", 0.1581, 0.8419, 0.5053], ["N", "6c", 0.4933, 0.5067, 0.7398]], "relaxed_in": "r²SCAN", "starting_structure": "a guess, made by putting other elements into another crystal's structure, and relaxing or resizing it with learned potentials"}, "values": {"band_gap_eV": 2.84, "gap_type": "direct", "valence_top_at": "Γ", "conduction_bottom_at": "Γ", "least_direct_gap_eV": 2.84, "band_gap_with_spin_orbit_eV": 2.84}, "ground_state": {"method": "r²SCAN", "program": "dft", "energy_above_hull_meV_per_atom": 0, "band_gap_eV": 1.98, "magnetic_order": "none"}, "notes_on_the_results": {"notes": ["Spin–orbit coupling doesn't change the gap in r²SCAN on this structure, and so is taken not to change HSE06's."]}, "run_times": {"this_property": ["HSE06 single point with band energies (26 atoms, 48 k-points, bands at 5 k-points): 67 s on 16 vCPUs (AMD EPYC).", "r²SCAN+SOC single point with band energies (26 atoms, 48 k-points, with a search for the band edges over many further k-points): 82 s on 16 vCPUs (AMD EPYC).", "Together these used 40 vCPU-minutes.", "Of these, the runs added for a study of the band edges with spin–orbit coupling (methods run: r²SCAN+SOC) used 22 vCPU-minutes.", "A calculation may also rest on runs that weren't added for it."]}}